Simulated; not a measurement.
{"formula": "Sc2Pt2In", "space_group": "Immm", "property": "plasma frequency and Fermi velocity", "method": {"name": "r²SCAN", "program": "The DFT code and BoltzTraP2 26.3.1", "known_error": "In our tests on 28 metals, its plasma frequencies missed the measured ones by 13% in the median and were mostly too high, most of all in the magnets Fe and FeSn, at 1.7 and 2.6 times the measured."}, "notes": ["BoltzTraP2 interpolated the bands from 861 irreducible k-points. The sums over the Fermi surface are at 300 K, without spin–orbit coupling. The plasma frequency is Drude's, unscreened. All electrons are taken to have one mean free path λ, which isn't calculated. Correlations that make electrons heavier are left out."], "caution": "The crystal's structure or ground state is in some doubt; see the notes after the results.", "values": {"plasma_frequency_eV": 3.95, "rms_fermi_velocity_1e5_m_per_s": 4.97, "resistivity_times_mean_free_path_1e-16_ohm_m2": 17.8, "lowest_plasma_frequency_eV": 2.22, "highest_plasma_frequency_eV": 5.22, "resistivity_times_mean_free_path_along_best_axis_1e-16_ohm_m2": 11.5, "resistivity_times_mean_free_path_along_worst_axis_1e-16_ohm_m2": 44.5}, "structure": {"cell": {"a": 4.514, "b": 5.64, "c": 7.583}, "sites": [["Sc", "4i", 0, 0, 0.3012], ["Pt", "4g", 0, 0.2701, 0], ["In", "2b", 0, 0.5, 0.5]], "relaxed_in": "r²SCAN", "starting_structure": "a guess, made by putting other elements into a known structure and scaling its cell"}, "ground_state": {"method": "r²SCAN", "program": "dft", "energy_above_hull_meV_per_atom": 77, "magnetic_order": "none"}, "notes_on_the_results": {"notes": ["The plasma frequency is 5.22 eV along a, 3.84 along c and 2.22 along b, with a root mean square of 3.95. On their own k-mesh, these sums have 0.47 states per eV and atom at the Fermi level.", "The resistivity times λ is 11.5 × 10⁻¹⁶ Ω m² along a, 16.8 along c and 44.5 along b, with a harmonic mean of 17.8.", "The remaining notes are on the crystal's structure and ground state.", "Another structure of this formula, one built by analogy with a form of Sc₂Ni₂In, in space group P4/mbm, lies 76 meV per atom below the crystal."]}, "run_times": {"this_property": ["r²SCAN single point with band energies, 4 runs (5 atoms, 576 k-points): from 13 s (bands at 129 k-points) to 25 s (bands at 320 k-points) on 4 vCPUs (Intel Xeon), summing to 80 s.", "r²SCAN single point with band energies (5 atoms, 576 k-points, bands at 861 k-points): 7 s on 16 vCPUs (AMD EPYC).", "BoltzTraP2, band interpolation and Boltzmann transport, 3 runs (5 atoms, 4 bands): from 4 s (129 irreducible k-points) to 6 s (861 irreducible k-points) on 4 vCPUs (AMD EPYC), summing to 14 s.", "Together these used 8.1 vCPU-minutes."]}}